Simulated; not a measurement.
{"formula": "RaSrO2", "space_group": "R-3m", "property": "orbital make-up of the electronic states", "method": {"name": "r²SCAN, with Löwdin's projections of the states", "program": "our DFT code", "known_error": "In our tests on 61 crystals, our DFT code and VASP agreed within 0.05 eV on a centre and 1 point on a share nine times in ten, but another choice of orbitals often changes a share by 10 to 60% of itself, and typically moves a centre by 0.1 eV, or by 0.3 for an early metal's d and 0.7 for a metal's p."}, "notes": ["Our DFT code projects the states on free atoms' orbitals, made orthogonal by Löwdin's method, and our own script averages over energy, so counts and shares are approximate.", "A shell's centre is the mean energy of the middle 80% of its filled states, over all its element's atoms, and its marks are the means around their 10% and 90% points. Its count includes its share of the bonds, so a formally empty shell has one too.", "What a shell has below the lowest energy that is counted, as in the 2s bands of N, O and F, is left out, so its count can be short.", "Energies are from the valence-band top, and states are counted down to −12 eV. A shell may have gaps between its marks, so its centre is a mean and needn't be a level. Weight in a distant band can pull a mark far out, and the centre too.", "The shares of the highest filled and the lowest empty state are means over any states that are degenerate with them. Those within 0.3 eV can differ, since a flatter band nearby can outweigh that state.", "The rest of the states lies in shells that aren't named, such as most elements' outer s, or in no orbital, as between the atoms. Most metals' empty p shells aren't projected on, so their neighbours' counts and shares take in part of that weight.", "The empty d shells of Ra and Sr are projected on for the shares, and not for the counts.", "The d shells of Ra and Sr are wide enough to take in part of the neighbours' states, so their weight in the filled states can be too high.", "The values leave out spin–orbit coupling.", "The remaining notes are on the crystal's structure and ground state.", "Nearly all the compounds of Ra from which the hull is built are copies of like elements' compounds, so a missing competing phase is likelier than usual.", "The gap in r²SCAN is typically 20 to 30% too narrow, by our tests.", "With spin–orbit coupling a gap in r²SCAN is usually too narrow, so it needn't be nearer the real one than the gap without."], "values": {"filled_shells": {"O 2p": {"electrons_per_atom": 5.4, "centre_eV": -0.74, "lower_mark_eV": -1.5, "upper_mark_eV": -0.2}}, "shares_within_0.3_eV_of_the_valence_band_top_percent": {"O 2p": 87, "Sr 4d": 4, "Ra 6d": 2, "the rest": 7}, "shares_within_0.3_eV_of_the_conduction_band_bottom_percent": {"Ra 6d": 64, "Sr 4d": 32, "O 2p": 3, "the rest": 1}, "shares_of_the_highest_filled_state_percent": {"O 2p": 91, "the rest": 9}, "shares_of_the_lowest_empty_state_percent": {"Ra 6d": 64, "Sr 4d": 33, "O 2p": 2, "the rest": 1}}, "structure": {"cell": {"a": 3.834, "c": 19.02}, "sites": [["Ra", "3a", 0, 0, 0], ["Sr", "3b", 0, 0, 0.5], ["O", "6c", 0, 0, 0.2424]], "relaxed_in": "r²SCAN", "starting_structure": "a guess, made by putting other elements into another crystal's structure, with its cell estimated from like compounds, by learned potentials and a fit to DFT's volumes"}, "ground_state": {"method": "r²SCAN", "program": "our DFT code", "energy_above_hull_meV_per_atom": 49, "magnetic_order": "none"}, "run_times": {"this_property": ["Our DFT code, r²SCAN single point with density of states, 2 runs (4 atoms, 8×8×8 k-mesh, 17×17×17 k-mesh for the density of states): 30 to 41 s each on 4 vCPUs (Intel Xeon).", "Of these, the runs added for the analysis of the shells (methods run: r²SCAN) used 2.0 vCPU-minutes.", "Of these, the runs added for the analysis of the band edges (methods run: r²SCAN) used 2.7 vCPU-minutes.", "A calculation may also rest on runs that weren't added for it."]}}